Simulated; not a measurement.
{"formula": "Cs3SbF8", "space_group": "P6_3mc", "property": "Bader charges", "method": {"name": "r²SCAN, with Bader's analysis of the density", "program": "our DFT code", "known_error": "In our tests on over 100 crystals, our DFT code's and VASP's mean charges of an element differed by 0.01 e in the median, and by about 0.3 e at most, in perchlorates, where our DFT code's match a calculation with all the electrons."}, "notes": ["Sites are numbered by element in the order of the structure's list, and are given only where an element's atoms differ by 0.05 e or more.", "A Bader charge is not an oxidation state: in a salt it's usually smaller, and in an alloy it also counts how the atoms share the space.", "Our own script averages the atoms' charges, and gives any maximum of the density on a bond between two like atoms of a non-metal or metalloid to those atoms.", "The values leave out spin–orbit coupling.", "The remaining notes are on the crystal's structure and ground state.", "The gap of a halide in r²SCAN is typically 25 to 35% too narrow, by our tests."], "structure": {"cell": {"a": 8.938, "c": 6.982}, "sites": [["Cs", "6c", 0.1589, 0.8411, 0], ["Sb", "2b", "1/3", "2/3", 0.4963], ["F", "2a", 0, 0, 0.2542], ["F", "2b", "1/3", "2/3", 0.7818], ["F", "6c", 0.2117, 0.7883, 0.5733], ["F", "6c", 0.4306, 0.5694, 0.3173]], "relaxed_in": "r²SCAN", "starting_structure": "a guess, made by putting other elements into another crystal's structure, and relaxing or resizing it with learned potentials"}, "values": {"mean_charges_e": {"Cs": 0.93, "Sb": 3.37, "F": -0.77}, "charges_of_unlike_sites_e": {"F1": -0.88, "F2": -0.75, "F3": -0.75, "F4": -0.75}, "mean_basin_volumes_Å3": {"Cs": 35.1, "Sb": 8.4, "F": 16.0}}, "ground_state": {"method": "r²SCAN", "program": "our DFT code", "energy_above_hull_meV_per_atom": 0, "magnetic_order": "none"}, "run_times": {"this_property": ["Our DFT code, r²SCAN single point with Bader charges (24 atoms, 150 k-points): 44 s on 4 vCPUs (AMD EPYC)."]}}